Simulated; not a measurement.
{"subject": "Diffusion of the N vacancy along the Σ13 (510)[001] symmetric tilt boundary of TiN (rock salt)", "series": ["Vacancies, alone or with a guest, diffusing along the Σ13 (510)[001] symmetric tilt boundary of TiN (rock salt), in which the moving element changes", "Diffusion of the N vacancy along grain boundaries of TiN (rock salt), in which the boundary changes"], "method": "Plane-wave PAW r²SCAN, at a cutoff of 510 eV, with no spin–orbit coupling, zero-point energy, tunnelling or entropy. The periodic cell has 232 sites and one defect, 8.5 Å from its images. Its size is fixed, as are the atoms at its second boundary, 13.3 Å away. The perfect crystal's cell has 128 sites, and meshes that are about as dense. A learned potential proposed the defect's forms and the hops between them, some of several atoms at once, within about 4.5 Å of the boundary. An optimiser of ours then relaxed on r²SCAN's forces the forms that might be lowest, and the forms and saddles of the lowest routes, aiming at 0.03 eV/Å, on 4 k-points and with a Gaussian smearing of 0.25 eV. Those runs had no spin. Hops in which atoms pass from site to site in a ring round the cell were left out. Each relaxed hop was traced from end to end, in steps that move no atom by more than about 1 Å, so a short one may have no points but its ends and its top. No frequencies were calculated. Each energy is a single point on 24 k-points, with a search for lower electronic states, extrapolated from a smearing of 0.15 eV. There the program solves a few k-points and interpolates to the rest, and the search's trials take a coarser mesh. The other methods are such single points on r²SCAN's deciding structures, on 24 k-points, scaled to their own volume of TiN: PBEsol (480 eV, lengths × 0.9931) and RPBE (480 eV, lengths × 1.01). Lengths, charges and moments are r²SCAN's. A route is a chain of hops that carries the defect on without end, at least partly along the named direction, and its migration barrier is its highest point over that defect's lowest form. Of the host's atoms only N was sent from site to site, so forms and routes with antisites weren't sought, though any that turned up count. They could raise or lower the barrier. The clean boundary has the crystal's composition, and a strongly bound defect may mean that a real one doesn't. Each migration barrier counts from the lowest state in its own cell, so where the boundary binds the mover it can have a higher one than the crystal and still carry more.", "known_errors": "In random cases without a gap, a second search, twice as hard and on another potential, changed the easiest direction's value by 0.03 eV on average (2% of the mean value), and by over 0.1 eV in 4 of 32, and the other direction's by 0.02 eV on average (1% of the mean value), and by over 0.1 eV in 3 of 32. In tests, mostly of metals' grain boundaries, a new search in a cell of about twice the area changed the easiest direction's value by 0.15 eV on average (8% of the mean value), and by over 0.1 eV in 7 of 12, and the other direction's by 0.13 eV on average (6% of the mean value), and by over 0.1 eV in 3 of 11. One ordered boundary or interface at 0 K isn't a real one, which is more disordered and has many routes.", "lab_check": "Too few measurements could be compared to pass or fail our migration barriers in conducting compounds. The mean error of r²SCAN was 1.56 eV for 3 loosely measured activation energies of guests in films of TiN (205% of their size, with all of ours too high). Such measurements disagree widely, and a film may have open gaps between its grains.", "clean_boundary": {"method": "r²SCAN", "crystal": "rock salt", "sigma": 13, "disorientation_deg": 22.62, "energy_J_m2": 2.165, "excess_volume_A": 1.24, "work_of_separation_J_m2": 1.45, "roomiest_hole_radius_A": 2.83, "roomiest_hole_radius_in_the_bulk_A": 1.83, "repeat_in_coincidence_cells": 1, "found_by": "A search of 475 trials on interatomic potentials, ranked by the learned PET-MAD, varied the grains' slide, the boundary's number of atoms and its repeat, at the crystal's composition. r²SCAN relaxed the lowest candidates, and this is the lowest of those that ended soundly, or the simplest that ties with it."}, "in_the_perfect_crystal": [{"defect": "the N vacancy", "searched": {"PET-MAD": {"starts": 5, "forms": 3, "paths": 4}, "r²SCAN": {"forms": 2, "paths": 1}}, "forms": [{"form": "A", "emptiest_N_site_before_it_was_emptied": {"neighbours_A": {"Ti": [2.12, 2.12, 2.12, 2.12, 2.12, 2.12]}, "next_atom_beyond_those_A": 2.99, "Voronoi_volume_A3": 9.5}, "nearest_atom_to_that_site_now_A": 2.19, "over_the_lowest_form_eV": {"r²SCAN": 0.0}}, {"form": "B", "emptiest_N_site_before_it_was_emptied": {"neighbours_A": {"Ti": [2.12, 2.12, 2.12, 2.12, 2.12, 2.12]}, "next_atom_beyond_those_A": 2.99, "Voronoi_volume_A3": 9.5}, "nearest_atom_to_that_site_now_A": 2.13, "over_the_lowest_form_eV": {"r²SCAN": 7.37}}], "main_hops": [{"hop": 1, "between_forms": ["A", "A"], "atoms_that_move_A": [["N", 2.97]], "N_at_the_top": {"neighbours_A": {"Ti": [1.82, 1.82, 2.07, 2.1]}, "next_atom_beyond_those_A": 2.39, "Voronoi_volume_A3": 10.5, "Bader_charge_e": -1.61}, "top_over_its_two_ends_eV": {"r²SCAN": [3.78, 3.78]}, "top_over_the_lowest_form_eV": {"r²SCAN": 3.78}}], "lowest_route_in_any_direction": {"hops_in_a_repeat": 1, "repeat_A": 3.0, "highest_hop": 1, "migration_barrier_eV": {"r²SCAN": 3.78, "PBEsol": 3.71, "RPBE": 3.33}}}], "at_the_boundary": [{"defect": "the N vacancy", "searched": {"PET-MAD": {"starts": 41, "forms": 18, "paths": 112}, "r²SCAN": {"forms": 10, "paths": 7, "further_tops_looked_at": 4}}, "forms": [{"form": "A", "emptiest_N_site_before_it_was_emptied": {"height_A": 1.57, "neighbours_A": {"Ti": [2.06, 2.08, 2.12, 2.12, 2.22]}, "next_atom_beyond_those_A": 2.96, "Voronoi_volume_A3": 12.8}, "nearest_atom_to_that_site_now_A": 2.13, "over_the_lowest_form_eV": {"r²SCAN": 0.0}}, {"form": "B", "emptiest_N_site_before_it_was_emptied": {"height_A": 0.96, "neighbours_A": {"Ti": [1.93, 1.99, 2.12, 2.12, 2.16]}, "next_atom_beyond_those_A": 2.83, "Voronoi_volume_A3": 12.1}, "nearest_atom_to_that_site_now_A": 1.88, "over_the_lowest_form_eV": {"r²SCAN": 0.04}}, {"form": "C", "emptiest_N_site_before_it_was_emptied": {"height_A": 3.28, "neighbours_A": {"Ti": [2.1, 2.11, 2.11, 2.12, 2.12, 2.21]}, "next_atom_beyond_those_A": 2.83, "Voronoi_volume_A3": 9.6}, "nearest_atom_to_that_site_now_A": 2.15, "over_the_lowest_form_eV": {"r²SCAN": 0.04}}, {"form": "D", "emptiest_N_site_before_it_was_emptied": {"height_A": 2.01, "neighbours_A": {"Ti": [2.04, 2.07, 2.12, 2.12, 2.19]}, "next_atom_beyond_those_A": 2.96, "Voronoi_volume_A3": 15.2}, "nearest_atom_to_that_site_now_A": 2.13, "over_the_lowest_form_eV": {"r²SCAN": 0.26}}, {"form": "E", "emptiest_N_site_before_it_was_emptied": {"height_A": 1.12, "neighbours_A": {"Ti": [1.99, 2.12, 2.12, 2.13, 2.27, 2.37]}, "next_atom_beyond_those_A": 2.96, "Voronoi_volume_A3": 10.3}, "nearest_atom_to_that_site_now_A": 2.1, "over_the_lowest_form_eV": {"r²SCAN": 0.49}}, {"form": "F", "emptiest_N_site_before_it_was_emptied": {"height_A": 0.96, "neighbours_A": {"Ti": [1.93, 1.99, 2.12, 2.12, 2.16]}, "next_atom_beyond_those_A": 2.83, "Voronoi_volume_A3": 12.1}, "nearest_atom_to_that_site_now_A": 1.8, "host_atoms_well_off_their_sites": 1, "over_the_lowest_form_eV": {"r²SCAN": 1.6}}], "main_hops": [{"hop": 1, "between_forms": ["B", "F"], "atoms_that_move_A": [["N", 1.86]], "N_at_the_top": {"height_A": 0.43, "neighbours_A": {"Ti": [1.86, 1.87]}, "next_atom_beyond_those_A": 2.43, "Voronoi_volume_A3": 18.2, "Bader_charge_e": -1.57}, "top_over_its_two_ends_eV": {"r²SCAN": [1.59, 0.03]}, "top_over_the_lowest_form_eV": {"r²SCAN": 1.63}}, {"hop": 2, "between_forms": ["A", "D"], "atoms_that_move_A": [["N", 2.89]], "N_at_the_top": {"height_A": 0.75, "neighbours_A": {"Ti": [1.87, 1.87]}, "next_atom_beyond_those_A": 2.95, "Voronoi_volume_A3": 19.8, "Bader_charge_e": -1.56}, "top_over_its_two_ends_eV": {"r²SCAN": [2.35, 2.09]}, "top_over_the_lowest_form_eV": {"r²SCAN": 2.35}}, {"hop": 3, "between_forms": ["E", "A"], "atoms_that_move_A": [["N", 2.94]], "N_at_the_top": {"height_A": 0.42, "neighbours_A": {"Ti": [1.87, 1.91, 1.98]}, "next_atom_beyond_those_A": 2.53, "Voronoi_volume_A3": 13.3, "Bader_charge_e": -1.62, "moment_muB": -0.0}, "top_over_its_two_ends_eV": {"r²SCAN": [2.09, 2.57]}, "top_over_the_lowest_form_eV": {"r²SCAN": 2.57}}, {"hop": 4, "between_forms": ["C", "B"], "atoms_that_move_A": [["N", 2.72]], "N_at_the_top": {"height_A": 2.12, "neighbours_A": {"Ti": [1.86, 1.89]}, "next_atom_beyond_those_A": 2.4, "Voronoi_volume_A3": 11.3, "Bader_charge_e": -1.73}, "top_over_its_two_ends_eV": {"r²SCAN": [2.67, 2.68]}, "top_over_the_lowest_form_eV": {"r²SCAN": 2.71}}, {"hop": 5, "between_forms": ["C", "E"], "atoms_that_move_A": [["N", 3.08]], "N_at_the_top": {"height_A": 2.32, "neighbours_A": {"Ti": [1.87, 1.88]}, "next_atom_beyond_those_A": 2.22, "Voronoi_volume_A3": 10.8, "Bader_charge_e": -1.67}, "top_over_its_two_ends_eV": {"r²SCAN": [3.03, 2.58]}, "top_over_the_lowest_form_eV": {"r²SCAN": 3.07}}], "lowest_route_along_[001]": {"hops_in_a_repeat": 4, "repeat_A": {"[001]": 4.23, "[1-50]": 0.0}, "highest_hop": 1, "migration_barrier_eV": {"r²SCAN": 1.63, "PBEsol": 1.63, "RPBE": 1.52}}, "lowest_route_along_[1-50]": {"hops_in_a_repeat": 6, "repeat_A": {"[001]": 8.46, "[1-50]": 10.79}, "highest_hop": 5, "migration_barrier_eV": {"r²SCAN": 3.07, "PBEsol": 3.02, "RPBE": 2.66}}}], "result": {"in the perfect crystal": {"migration_barrier_eV": {"r²SCAN": 3.78, "PBEsol": 3.71, "RPBE": 3.33}}, "along [001]": {"migration_barrier_eV": {"r²SCAN": 1.63, "PBEsol": 1.63, "RPBE": 1.52}}, "along [1-50]": {"migration_barrier_eV": {"r²SCAN": 3.07, "PBEsol": 3.02, "RPBE": 2.66}}, "segregation_energy_eV_negative_if_bound": {"r²SCAN": -0.09, "PBEsol": -0.06, "RPBE": 0.0}, "easiest_top_over_the_lowest_state_in_the_perfect_crystal_eV": {"r²SCAN": 1.54, "PBEsol": 1.57, "RPBE": 1.52}, "easiest_direction_less_the_perfect_crystal_eV": {"r²SCAN": -2.15, "PBEsol": -2.08, "RPBE": -1.81}, "agreement": "The methods agree on the sign. In r²SCAN, PBEsol and RPBE the migration barrier is lower along the boundary. They span 0.34 eV, or 16% of the largest.", "with_the_segregation_energy_counted": {"about": "That difference plus the segregation energy is the change in the activation energy of the flux that this defect carries, while it's dilute and in equilibrium with the perfect crystal. A strongly bound one soon fills its sites, and then gains less. Another defect may carry more.", "easiest_direction_less_the_perfect_crystal_eV": {"r²SCAN": -2.24, "PBEsol": -2.14, "RPBE": -1.81}, "agreement": "The methods agree on the sign. In r²SCAN, PBEsol and RPBE that flux has a lower activation energy along the boundary. They span 0.43 eV, or 19% of the largest."}, "log10_rates": {"about": "The common logarithm of (kT/h) exp(−E/kT), per second, with that migration barrier as E. The prefactor is assumed, and entropies and correlation are left out, so it may be off by a few powers of ten. It's for a defect that is already there.", "at_100_C": {"easiest direction": {"r²SCAN": -9.1, "PBEsol": -9.1, "RPBE": -7.6, "spread": 1.5}, "perfect crystal": {"r²SCAN": -38.2, "PBEsol": -37.2, "RPBE": -32.1, "spread": 6.1}}, "at_400_C": {"easiest direction": {"r²SCAN": 0.9, "PBEsol": 0.9, "RPBE": 1.8, "spread": 0.9}, "perfect crystal": {"r²SCAN": -15.2, "PBEsol": -14.6, "RPBE": -11.8, "spread": 3.4}}}}, "structures": {"of": "the N vacancy, at the boundary, relaxed in r²SCAN", "cell_A": [[8.4644, 0.0, 0.0], [4.2322, 10.79, 0.0], [0.0, 0.0, 26.5496]], "boundary_at_z_A": 13.27, "symbols": "Ti Ti Ti Ti Ti Ti Ti Ti Ti Ti Ti Ti N N N N N N N N N N N N Ti Ti Ti Ti Ti Ti Ti Ti Ti Ti Ti Ti Ti Ti Ti Ti Ti Ti Ti Ti Ti Ti Ti Ti Ti Ti Ti Ti Ti Ti Ti Ti Ti Ti Ti Ti Ti Ti Ti Ti Ti Ti Ti Ti Ti Ti Ti Ti Ti Ti Ti Ti Ti Ti Ti Ti Ti Ti Ti Ti Ti Ti Ti Ti Ti Ti Ti Ti Ti Ti Ti Ti Ti Ti Ti Ti Ti Ti Ti Ti Ti Ti Ti Ti Ti Ti Ti Ti Ti Ti Ti Ti Ti Ti Ti Ti Ti Ti Ti Ti Ti Ti Ti Ti N N N N N N N N N N N N N N N N N N N N N N N N N N N N N N N N N N N N N N N N N N N N N N N N N N N N N N N N N N N N N N N N N N N N N N N N N N N N N N N N N N N N N N N N N N N N N N N N N N N N N N N", "lowest_form_A": [[3.17, 7.29, 0.97], [1.06, 5.28, 1.25], [3.17, 3.27, 1.74], [1.06, 3.27, 24.81], [3.17, 5.28, 25.3], [1.06, 7.29, 25.58], [7.41, 7.29, 0.97], [5.29, 5.28, 1.25], [7.41, 3.27, 1.74], [5.29, 3.27, 24.81], [7.41, 5.28, 25.3], [5.29, 7.29, 25.58], [1.06, 7.42, 0.96], [3.17, 5.31, 1.12], [1.06, 3.24, 1.57], [3.17, 3.24, 24.98], [1.06, 5.31, 25.43], [3.17, 7.42, 25.59], [5.29, 7.42, 0.96], [7.41, 5.31, 1.12], [5.29, 3.24, 1.57], [7.41, 3.24, 24.98], [5.29, 5.31, 25.43], [7.41, 7.42, 25.59], [1.06, 1.25, 2.19], [3.17, 10.06, 2.61], [1.06, 7.97, 2.87], [3.17, 5.8, 3.34], [1.06, 3.74, 3.73], [3.17, 1.68, 4.17], [1.06, 10.37, 4.61], [3.17, 8.29, 4.96], [1.06, 6.23, 5.37], [3.18, 4.15, 5.77], [1.06, 2.08, 6.19], [3.17, -0.0, 6.65], [1.06, 8.72, 7.09], [3.18, 6.64, 7.5], [1.06, 4.56, 7.92], [3.17, 2.51, 8.32], [1.06, 0.43, 8.66], [3.14, 9.1, 9.13], [1.06, 7.04, 9.48], [3.15, 5.02, 9.94], [1.06, 2.84, 10.4], [3.16, 0.72, 10.67], [1.06, 9.63, 11.1], [3.29, 7.52, 11.56], [1.06, 5.46, 12.08], [3.18, 3.51, 12.3], [1.06, 3.49, 14.25], [3.17, 5.53, 14.5], [1.06, 7.52, 14.95], [3.18, 9.54, 15.46], [1.06, 0.73, 15.88], [3.18, 2.82, 16.14], [1.06, 5.0, 16.6], [3.16, 7.05, 17.0], [1.06, 9.1, 17.43], [3.17, 0.42, 17.88], [1.06, 2.5, 18.23], [3.18, 4.57, 18.63], [1.06, 6.64, 19.05], [3.18, 8.71, 19.46], [1.06, 0.0, 19.91], [3.17, 2.08, 20.36], [1.06, 4.14, 20.78], [3.17, 6.22, 21.19], [1.06, 8.29, 21.59], [3.18, 10.37, 21.94], [1.06, 1.68, 22.38], [3.17, 3.74, 22.82], [1.06, 5.8, 23.21], [3.17, 7.97, 23.68], [1.06, 10.06, 23.94], [3.17, 1.25, 24.36], [5.29, 1.25, 2.19], [7.41, 10.06, 2.61], [5.29, 7.97, 2.87], [7.41, 5.8, 3.34], [5.29, 3.74, 3.74], [7.41, 1.68, 4.17], [5.29, 10.37, 4.61], [7.41, 8.29, 4.96], [5.29, 6.22, 5.36], [7.41, 4.15, 5.77], [5.29, 2.08, 6.19], [7.41, -0.0, 6.65], [5.29, 8.72, 7.09], [7.4, 6.64, 7.5], [5.29, 4.56, 7.92], [7.41, 2.51, 8.32], [5.29, 0.42, 8.68], [7.44, 9.1, 9.13], [5.29, 7.04, 9.53], [7.44, 5.02, 9.94], [5.29, 2.82, 10.4], [7.42, 0.72, 10.67], [5.29, 9.56, 11.09], [7.29, 7.52, 11.56], [5.29, 5.48, 12.04], [7.4, 3.51, 12.3], [5.29, 3.5, 14.24], [7.41, 5.53, 14.5], [5.29, 7.52, 15.02], [7.41, 9.54, 15.46], [5.29, 0.73, 15.88], [7.4, 2.82, 16.14], [5.29, 5.0, 16.61], [7.42, 7.05, 17.0], [5.29, 9.12, 17.44], [7.41, 0.42, 17.88], [5.29, 2.5, 18.23], [7.4, 4.57, 18.63], [5.29, 6.64, 19.05], [7.41, 8.71, 19.46], [5.29, 0.0, 19.91], [7.41, 2.08, 20.36], [5.29, 4.14, 20.77], [7.41, 6.22, 21.19], [5.29, 8.29, 21.59], [7.41, 10.37, 21.94], [5.29, 1.68, 22.38], [7.41, 3.74, 22.82], [5.29, 5.8, 23.21], [7.41, 7.97, 23.68], [5.29, 10.06, 23.94], [7.4, 1.25, 24.36], [3.18, 1.22, 2.02], [1.06, 10.0, 2.5], [3.17, 7.92, 2.92], [1.06, 5.8, 3.29], [3.18, 3.72, 3.7], [1.06, 1.66, 4.13], [3.17, 10.38, 4.58], [1.06, 8.31, 5.0], [3.18, 6.23, 5.41], [1.06, 4.16, 5.81], [3.17, 2.08, 6.23], [1.06, 0.0, 6.64], [3.18, 8.71, 7.05], [1.06, 6.64, 7.46], [3.18, 4.57, 7.87], [1.06, 2.48, 8.28], [3.17, 0.41, 8.71], [1.06, 9.14, 9.16], [3.18, 7.07, 9.59], [1.06, 4.99, 9.99], [3.18, 2.88, 10.35], [1.06, 0.8, 10.79], [3.15, 9.55, 11.3], [3.17, 5.51, 12.16], [1.06, 3.39, 12.31], [3.18, 3.37, 14.24], [1.06, 5.47, 14.4], [3.19, 7.55, 14.86], [1.06, 9.57, 15.29], [3.17, 0.79, 15.77], [1.06, 2.87, 16.2], [3.18, 5.0, 16.55], [1.06, 7.07, 16.95], [3.17, 9.14, 17.4], [1.06, 0.41, 17.85], [3.17, 2.49, 18.27], [1.06, 4.57, 18.68], [3.17, 6.63, 19.09], [1.06, 8.71, 19.5], [3.17, 0.0, 19.91], [1.06, 2.08, 20.32], [3.17, 4.16, 20.73], [1.06, 6.23, 21.14], [3.18, 8.31, 21.55], [1.06, 10.38, 21.97], [3.17, 1.66, 22.41], [1.06, 3.72, 22.85], [3.17, 5.8, 23.26], [1.06, 7.92, 23.63], [3.17, 10.0, 24.05], [1.06, 1.22, 24.53], [7.41, 1.22, 2.02], [5.29, 10.0, 2.5], [7.41, 7.92, 2.92], [5.29, 5.8, 3.29], [7.41, 3.72, 3.7], [5.29, 1.66, 4.14], [7.41, 10.38, 4.58], [5.29, 8.31, 5.0], [7.41, 6.23, 5.41], [5.29, 4.16, 5.82], [7.41, 2.08, 6.23], [5.29, 0.0, 6.64], [7.4, 8.71, 7.05], [5.29, 6.64, 7.46], [7.4, 4.57, 7.87], [5.29, 2.48, 8.28], [7.41, 0.41, 8.71], [5.29, 9.14, 9.15], [7.4, 7.07, 9.59], [5.29, 4.99, 9.99], [7.41, 2.88, 10.35], [5.29, 0.79, 10.79], [7.43, 9.55, 11.3], [5.29, 7.54, 11.69], [7.42, 5.51, 12.16], [5.29, 3.37, 12.31], [7.4, 3.37, 14.24], [5.29, 5.48, 14.4], [7.4, 7.55, 14.86], [5.29, 9.57, 15.29], [7.4, 0.79, 15.77], [5.29, 2.87, 16.2], [7.41, 5.0, 16.55], [5.29, 7.07, 16.97], [7.41, 9.14, 17.4], [5.29, 0.41, 17.85], [7.41, 2.49, 18.27], [5.29, 4.57, 18.68], [7.41, 6.63, 19.09], [5.29, 8.71, 19.5], [7.41, 0.0, 19.91], [5.29, 2.08, 20.32], [7.41, 4.16, 20.73], [5.29, 6.23, 21.14], [7.41, 8.31, 21.55], [5.29, 10.38, 21.97], [7.41, 1.66, 22.41], [5.29, 3.72, 22.85], [7.41, 5.8, 23.26], [5.29, 7.92, 23.63], [7.41, 10.0, 24.05], [5.29, 1.22, 24.53]], "top_of_the_easiest_route_A": [[3.17, 7.29, 0.97], [1.06, 5.28, 1.25], [3.17, 3.27, 1.74], [1.06, 3.27, 24.81], [3.17, 5.28, 25.3], [1.06, 7.29, 25.58], [7.41, 7.29, 0.97], [5.29, 5.28, 1.25], [7.41, 3.27, 1.74], [5.29, 3.27, 24.81], [7.41, 5.28, 25.3], [5.29, 7.29, 25.58], [1.06, 7.42, 0.96], [3.17, 5.31, 1.12], [1.06, 3.24, 1.57], [3.17, 3.24, 24.98], [1.06, 5.31, 25.43], [3.17, 7.42, 25.59], [5.29, 7.42, 0.96], [7.41, 5.31, 1.12], [5.29, 3.24, 1.57], [7.41, 3.24, 24.98], [5.29, 5.31, 25.43], [7.41, 7.42, 25.59], [1.05, 1.26, 2.22], [3.17, 10.06, 2.64], [1.05, 7.97, 2.88], [3.17, 5.8, 3.35], [1.05, 3.74, 3.75], [3.17, 1.68, 4.19], [1.05, 10.37, 4.64], [3.17, 8.29, 4.99], [1.05, 6.22, 5.39], [3.16, 4.14, 5.79], [1.05, 2.09, 6.23], [3.16, 0.0, 6.68], [1.05, 8.71, 7.12], [3.17, 6.64, 7.54], [1.06, 4.58, 7.96], [3.16, 2.5, 8.38], [1.05, 0.42, 8.72], [3.16, 9.12, 9.15], [1.04, 7.03, 9.58], [3.14, 4.97, 10.06], [1.04, 2.82, 10.4], [3.14, 0.73, 10.73], [1.05, 9.54, 11.12], [3.17, 7.52, 11.59], [1.08, 5.55, 12.12], [3.26, 3.34, 12.47], [0.96, 3.38, 14.17], [3.16, 5.58, 14.42], [1.06, 7.52, 14.96], [3.2, 9.54, 15.43], [1.11, 0.74, 15.8], [3.17, 2.8, 15.94], [1.09, 4.99, 16.51], [3.2, 7.04, 16.96], [1.08, 9.11, 17.41], [3.18, 0.42, 17.85], [1.08, 2.51, 18.18], [3.17, 4.56, 18.57], [1.07, 6.64, 19.01], [3.18, 8.71, 19.43], [1.07, 0.0, 19.87], [3.19, 2.08, 20.35], [1.07, 4.14, 20.75], [3.18, 6.22, 21.16], [1.07, 8.28, 21.56], [3.18, 10.37, 21.91], [1.06, 1.68, 22.35], [3.18, 3.74, 22.8], [1.06, 5.8, 23.2], [3.18, 7.97, 23.66], [1.06, 10.06, 23.91], [3.18, 1.26, 24.33], [5.29, 1.26, 2.22], [7.4, 10.06, 2.64], [5.29, 7.97, 2.88], [7.4, 5.8, 3.35], [5.28, 3.74, 3.76], [7.4, 1.68, 4.19], [5.28, 10.37, 4.64], [7.4, 8.29, 4.98], [5.28, 6.22, 5.39], [7.4, 4.14, 5.8], [5.28, 2.08, 6.22], [7.4, -0.0, 6.67], [5.28, 8.71, 7.12], [7.39, 6.64, 7.54], [5.27, 4.57, 7.94], [7.39, 2.5, 8.37], [5.27, 0.42, 8.71], [7.4, 9.12, 9.15], [5.28, 7.04, 9.58], [7.41, 5.0, 9.98], [5.26, 2.81, 10.42], [7.41, 0.73, 10.71], [5.28, 9.54, 11.12], [7.39, 7.52, 11.59], [5.24, 5.53, 12.11], [7.26, 3.52, 12.27], [5.45, 3.54, 14.28], [7.46, 5.54, 14.44], [5.32, 7.53, 14.96], [7.43, 9.53, 15.44], [5.3, 0.72, 15.85], [7.42, 2.81, 16.14], [5.28, 5.0, 16.57], [7.41, 7.04, 16.97], [5.3, 9.13, 17.4], [7.44, 0.42, 17.84], [5.28, 2.5, 18.17], [7.43, 4.57, 18.6], [5.3, 6.64, 19.01], [7.42, 8.7, 19.43], [5.3, -0.0, 19.88], [7.41, 2.08, 20.32], [5.29, 4.14, 20.74], [7.41, 6.22, 21.16], [5.3, 8.29, 21.57], [7.41, 10.37, 21.91], [5.3, 1.68, 22.36], [7.41, 3.74, 22.79], [5.29, 5.8, 23.2], [7.41, 7.97, 23.67], [5.29, 10.06, 23.91], [7.41, 1.26, 24.33], [3.17, 1.22, 2.05], [1.05, 10.0, 2.52], [3.17, 7.92, 2.94], [1.05, 5.8, 3.3], [3.17, 3.72, 3.71], [1.05, 1.66, 4.17], [3.17, 10.38, 4.61], [1.05, 8.3, 5.02], [3.17, 6.22, 5.44], [1.05, 4.16, 5.85], [3.16, 2.09, 6.27], [1.05, 0.0, 6.68], [3.16, 8.71, 7.08], [1.05, 6.63, 7.5], [3.16, 4.56, 7.93], [1.04, 2.5, 8.35], [3.16, 0.41, 8.75], [1.05, 9.13, 9.18], [3.16, 7.05, 9.63], [1.05, 4.98, 10.06], [3.15, 2.87, 10.47], [1.04, 0.79, 10.83], [3.16, 9.57, 11.3], [1.05, 7.55, 11.75], [3.16, 5.45, 12.22], [2.38, 2.26, 13.7], [1.07, 5.46, 14.35], [3.2, 7.55, 14.79], [1.08, 9.56, 15.26], [3.22, 0.75, 15.79], [1.05, 2.89, 16.14], [3.18, 4.98, 16.47], [1.07, 7.06, 16.92], [3.19, 9.13, 17.37], [1.08, 0.41, 17.8], [3.18, 2.49, 18.18], [1.07, 4.57, 18.62], [3.18, 6.63, 19.05], [1.07, 8.7, 19.48], [3.19, 0.0, 19.88], [1.07, 2.09, 20.27], [3.18, 4.16, 20.7], [1.07, 6.22, 21.12], [3.18, 8.3, 21.53], [1.07, 10.38, 21.95], [3.18, 1.66, 22.39], [1.06, 3.72, 22.84], [3.18, 5.8, 23.25], [1.06, 7.92, 23.61], [3.18, 10.0, 24.03], [1.06, 1.22, 24.5], [7.4, 1.22, 2.04], [5.29, 10.0, 2.52], [7.4, 7.92, 2.94], [5.29, 5.8, 3.3], [7.4, 3.73, 3.71], [5.28, 1.66, 4.16], [7.4, 10.38, 4.61], [5.28, 8.3, 5.02], [7.4, 6.22, 5.43], [5.28, 4.16, 5.84], [7.4, 2.08, 6.26], [5.28, -0.0, 6.67], [7.4, 8.71, 7.08], [5.28, 6.63, 7.49], [7.4, 4.57, 7.9], [5.27, 2.48, 8.31], [7.39, 0.41, 8.74], [5.28, 9.13, 9.18], [7.39, 7.07, 9.62], [5.27, 5.0, 10.03], [7.39, 2.87, 10.39], [5.28, 0.78, 10.81], [7.39, 9.57, 11.3], [5.28, 7.55, 11.76], [7.39, 5.49, 12.16], [5.28, 3.34, 12.36], [7.41, 3.33, 14.19], [5.32, 5.5, 14.38], [7.42, 7.55, 14.8], [5.32, 9.57, 15.25], [7.42, 0.79, 15.73], [5.29, 2.86, 16.14], [7.42, 5.0, 16.52], [5.31, 7.07, 16.93], [7.42, 9.13, 17.38], [5.31, 0.41, 17.81], [7.42, 2.48, 18.24], [5.3, 4.56, 18.64], [7.42, 6.63, 19.06], [5.3, 8.7, 19.47], [7.42, -0.0, 19.88], [5.3, 2.08, 20.28], [7.42, 4.16, 20.7], [5.3, 6.22, 21.12], [7.41, 8.3, 21.53], [5.3, 10.38, 21.95], [7.41, 1.66, 22.39], [5.29, 3.73, 22.84], [7.41, 5.8, 23.25], [5.29, 7.92, 23.61], [7.41, 10.0, 24.03], [5.3, 1.22, 24.51]]}, "run_times": ["search for forms and paths on the learned potential PET-MAD (231 atoms): 1,434 s on 16 vCPUs (AMD EPYC).", "r²SCAN relaxations of forms, paths and saddles in the DFT code, 17 runs (231 atoms): 485 to 4,156 s each on 16 vCPUs (AMD EPYC, Intel Xeon).", "search for forms and paths on the learned potential PET-MAD, 7 runs (127 to 231 atoms): 3 to 1,081 s each on 8 vCPUs (AMD EPYC, Intel Xeon).", "r²SCAN single point, with a search for lower electronic states, in the DFT code, in which at least one calculation stopped for want of memory, 15 runs: 162 to 641 s each on 16 vCPUs (AMD EPYC, Intel Xeon, Intel Xeon 6975P-C).", "r²SCAN single point, with a search for lower electronic states, in the DFT code, 18 runs (127 to 231 atoms): 32 to 143 s each on one H100.", "PBEsol stresses of the perfect crystal, for its lattice, in the DFT code (2 atoms): 5 s on 16 vCPUs (AMD EPYC).", "PBEsol single point, with a search for lower electronic states, in the DFT code, in which at least one calculation stopped for want of memory, 4 runs: 168 to 213 s each on 16 vCPUs (AMD EPYC, Intel Xeon).", "PBEsol single point, with a search for lower electronic states, in the DFT code, 8 runs (127 to 232 atoms): 24 to 43 s each on one H100.", "RPBE stresses of the perfect crystal, for its lattice, in the DFT code (2 atoms): 5 s on 16 vCPUs (AMD EPYC).", "RPBE single point, with a search for lower electronic states, in the DFT code, 5 runs (128 to 231 atoms): 141 to 1,212 s each on 16 vCPUs (AMD EPYC, Intel Xeon).", "RPBE single point, with a search for lower electronic states, in the DFT code, 4 runs (127 to 232 atoms): 19 to 38 s each on one H100.", "r²SCAN single point, with a search for lower electronic states, in the DFT code (232 atoms): 71 s on one H200.", "r²SCAN relaxations of forms, paths and saddles in the DFT code, 3 runs (127 atoms): 1,631 to 3,340 s each on 8 vCPUs (AMD EPYC, Intel Xeon).", "r²SCAN single point, with a search for lower electronic states, in the DFT code (128 atoms): 316 s on 16 vCPUs (AMD EPYC).", "PBEsol single point, with a search for lower electronic states, in the DFT code (128 atoms): 151 s on 16 vCPUs (AMD EPYC)."]}